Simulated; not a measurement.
{"property": "nucleation of a metal on a surface: a small cluster, flat against heaped", "metal": "Pd", "atoms": 6, "substrate": "α-cristobalite SiO₂(101) with 4.9 F per nm²", "series": ["Pd clusters on α-cristobalite SiO₂(101) with 4.9 F per nm², by the number of atoms", "Clusters of 6 atoms on α-cristobalite SiO₂(101) with 4.9 F per nm², by the metal", "Clusters of 6 Pd atoms, by the substrate"], "slab": "The slab was cut from the bulk crystal, with two sheets of tetrahedra. Its lowest layers are held at the bulk's places, and their cut bonds are capped with H. Its top was annealed with the learned potential PET-MAD-S 1.6, and r²SCAN+rVV10 then chose among several forms. Its cell has 104 atoms.", "method": "Plane-wave PAW DFT, with a dipole correction, a 2×2 k-mesh and 0.03 eV of Gaussian smearing, from which the energies are extrapolated to none. r²SCAN+rVV10 (cutoff 570 eV) chose the structures. PBEsol (510 eV) and rev-vdW-DF2 (510 eV) relaxed those again wherever they give a value, with no wider search. All are on r²SCAN+rVV10's lattice. HSE06+D3(BJ) (510 eV) gives single points on r²SCAN+rVV10's structures. In the DFT code each final energy had a search for lower electronic states with collinear spins, which doesn't try every magnetic order. There is no spin–orbit, zero-point or thermal term, and no vibrations were calculated. The free atom is in each method's lowest state, which needn't be the real atom's.", "search": "The learned potentials PET-MAD-S v1.6.0 and PET-OMat-S v1.0.0 (with D3) and a third one relaxed 506 random, grown and altered starts, and any that split or came within 4.3 Å of its periodic image was dropped. r²SCAN+rVV10 at 450 eV on a 1×1 k-mesh shifted off Γ began to relax 17 of their low structures, and went on with 7, of which 2 had the full settings. A potential also chose some of the relaxations' steps, but every structure here ends on DFT's own forces (at most 0.06 eV/Å, or 0.08 in the other relaxed methods).", "definitions": "A cluster is heaped if an atom sits on top of others, or stands over 1.2 Å above one and clearly further from the slab, so an upright one counts. Any other is called flat, and can be tilted, puckered or even three-dimensional. Either may be a saddle. One under which a bond of the slab has parted counts apart, as reacted. Reactions, alloying and defects weren't searched for. But for their difference, the energies are of the lower of flat and heaped, and a positive binding is a gain.", "known_errors": "This method missed our own marks against measurements. In r²SCAN+rVV10, dimers' binding on metals had a median error of 47% (0.09 eV; always guessing the measured median gives 34%), too strong in 6 of 14, with the right sign in 10 of 11 changes over 0.1 eV. Lone atoms' binding, nearly all on metals, had a median error of 26% (0.53 eV; always guessing the measured median gives 15%), too strong in 21 of 26, with the right sign in 48 of 62 changes over 0.1 eV. Whether the flat cluster of six is the lower gave the observed wetting in 50 of 59 pairs, and wrongly said 'wets' in 9 and 'does not wet' in 0, while guessing that metals alone are wetted gets 50. No nitride, silica or passivated face was among these. A search of twice the effort from another seed, on 25 random pairs of this sort, ended over 0.1 eV lower for 8 of 129 structures and as much higher for 1 (by at most 1.2 eV, or 11% of that one's binding against free atoms). It found 6 forms that the first hadn't, and missed 3. With a denser mesh (and a metal one layer thicker) or a wider sheet, the binding per atom of 12 clusters of four against free atoms moved by at most 0.09 eV (2%). Heaped less flat moved by at most 0.11 eV (10% of its mean size), but for one case whose new search missed the lowest heap, by 2.0 eV.", "doubts": ["Bulk Pd is magnetic in r²SCAN+rVV10, which the real metal isn't.", "Some of these results are doubtful; see the notes after them."], "energies_eV": {"binding per atom, against lone adatoms": {"r²SCAN+rVV10": 1.4, "PBEsol": 1.42, "rev-vdW-DF2": 1.48, "HSE06+D3(BJ)": 1.28}, "binding of the last atom, against a lone adatom": {"r²SCAN+rVV10": 2.04, "PBEsol": 2.14, "rev-vdW-DF2": 2.13}, "energy per atom over the bulk metal": {"r²SCAN+rVV10": 2.08, "PBEsol": 2.1, "rev-vdW-DF2": 1.94}, "binding per atom, against free atoms": {"r²SCAN+rVV10": 2.36, "PBEsol": 2.35, "rev-vdW-DF2": 2.08, "HSE06+D3(BJ)": 1.72}, "binding against two clusters, of 4 and 2 atoms": {"r²SCAN+rVV10": 2.97, "PBEsol": 3.22, "rev-vdW-DF2": 3.12, "HSE06+D3(BJ)": 2.47}, "binding against two clusters, of 3 and 3 atoms": {"r²SCAN+rVV10": 3.91, "PBEsol": 4.01, "rev-vdW-DF2": 3.64}}, "agreement_on_the_sign": {"binding per atom, against lone adatoms": "all 4 methods agree"}, "forms_not_found": {"flat": "Of the flat structures that r²SCAN+rVV10 followed, 6 became heaped."}, "structures_in_r²SCAN+rVV10": {"surface_cell_ang": [[12.86, 0.0], [-2.05, 12.69]], "heaped": {"shape": "three-dimensional", "raised_atoms": 3, "distances_between_neighbours_ang": [2.54, 2.54, 2.55, 2.57, 2.62, 2.63, 2.66, 2.67, 2.67, 2.67, 2.68, 2.68], "each_atom's_nearest_in_the_slab_ang": ["F 2.79", "O 2.45", "F 4.11", "O 2.37", "F 3.05", "F 4.34"], "heights_over_the_clean_slab's_highest_atom_but_H_ang": [1.5, 0.67, 3.05, 0.44, 2.22, 3.29], "largest_move_of_a_slab_atom_but_H_ang": 0.22, "bader_charge_e": 0.1, "atoms'_Hirshfeld_moments_muB": [0.5, 0.4, 0.5, 0.1, 0.4, 0.2], "moment_of_the_cell_muB": 2.0, "highest_filled_and_lowest_empty_level_on_the_mesh_from_the_vacuum_eV": [-4.13, -3.69], "binding_within_the_cluster_lifted_off_and_frozen_eV": 13.09, "binding_of_that_frozen_cluster_to_the_slab_eV": 1.08, "distance_to_its_periodic_image_ang": 10.5, "atoms_from_its_middle_ang": ["Pd -1.31 -1.20 -0.36", "Pd -0.73 1.16 -1.19", "Pd 0.70 -1.15 1.19", "Pd 1.12 -0.77 -1.42", "Pd 1.29 1.20 0.35", "Pd -1.07 0.76 1.43"], "nearest_slab_atoms_ang": ["O 1.73 -2.16 -3.25", "O -2.03 1.06 -3.26", "F -3.55 -0.54 -1.89", "F 2.12 2.22 -2.39", "Si 0.41 -3.10 -3.28", "O 2.86 0.18 -3.88", "Si -1.01 1.82 -4.27", "F 0.22 -3.82 -1.90", "O 0.46 1.16 -4.22", "Si 2.71 -1.37 -4.28"]}}, "states_in_HSE06+D3(BJ)": {"heaped": {"moment_of_the_cell_muB": 2.0, "highest_filled_and_lowest_empty_level_on_the_mesh_from_the_vacuum_eV": [-4.5, -3.23]}, "clean slab": {"band_edges_from_the_vacuum_on_a_2x2_mesh_through_Gamma_eV": [-10.29, -2.06]}}, "lone_adatom": {"binding_against_the_free_atom_eV": {"r²SCAN+rVV10": 0.97, "PBEsol": 0.93, "rev-vdW-DF2": 0.6, "HSE06+D3(BJ)": 0.44}, "in_r²SCAN+rVV10": {"each_atom's_nearest_in_the_slab_ang": ["O 2.14, F 2.30"], "heights_over_the_clean_slab's_highest_atom_but_H_ang": [-0.66], "largest_move_of_a_slab_atom_but_H_ang": 0.5, "bader_charge_e": 0.07, "atoms'_Hirshfeld_moments_muB": [0.0], "moment_of_the_cell_muB": 0.0, "highest_filled_and_lowest_empty_level_on_the_mesh_from_the_vacuum_eV": [-5.42, -2.81]}}, "free_atom's_unpaired_electrons": {"r²SCAN+rVV10": 0.0, "PBEsol": 0.0, "rev-vdW-DF2": 0.0, "HSE06+D3(BJ)": 0.0}, "bulk_metal_cohesive_energy_eV": {"r²SCAN+rVV10": 4.44, "PBEsol": 4.44, "rev-vdW-DF2": 4.02}, "clean_slab_in_r²SCAN+rVV10": {"band_edges_from_the_vacuum_on_a_2x2_mesh_through_Gamma_eV": [-9.39, -2.32]}, "other_runs": "Those of the lone adatom, the clean slab and the other references are in this pair's record of two atoms, and each smaller cluster's in its own.", "notes_on_the_results": {"doubts": ["The lone adatom lies 0.7 Å below the slab's highest atom but H, and so in the surface or a hollow of it.", "The lowest cluster of 2 lies at another depth than this size's, by over 1.5 Å. So a binding that counts from such a one includes a change of place, and can be large and of either sign."]}, "run_times": ["relaxations with a learned potential, and not DFT, 4 runs (110 atoms): 1 to 27 s each on one shared H100.", "search for a cluster's structures on the learned potential PET-MAD-S v1.6.0 (110 atoms): 616 s on 8 vCPUs (Intel Xeon).", "search for a cluster's structures on the learned potential PET-OMat-S v1.0.0 (110 atoms): 674 s on 8 vCPUs (AMD EPYC).", "r²SCAN+rVV10 points of a first look at a cluster (first steps chosen on PET-MAD-S v1.6.0, corrected to them), in the DFT code, 2 runs (110 atoms): 134 to 170 s each on 8 vCPUs (AMD EPYC).", "r²SCAN+rVV10 points of a first look at a cluster (first steps chosen on PET-OMat-S v1.0.0, corrected to them), in the DFT code, 9 runs (110 atoms): 134 to 432 s each on 8 vCPUs (AMD EPYC, AMD EPYC 9755, Intel Xeon).", "r²SCAN+rVV10 points of a first look at a cluster, in the DFT code, 6 runs (110 atoms): 118 to 517 s each on 8 vCPUs (AMD EPYC, Intel Xeon).", "r²SCAN+rVV10 points that relax a cluster (first steps chosen on PET-OMat-S v1.0.0, corrected to them), in the DFT code, 3 runs (110 atoms): 1,506 to 2,526 s each on 8 vCPUs (AMD EPYC, AMD EPYC 9755).", "r²SCAN+rVV10 points that relax a cluster, in the DFT code, 3 runs (110 atoms): 178 to 471 s each on 8 vCPUs (AMD EPYC, Intel Xeon).", "r²SCAN+rVV10 points that relax a cluster (first steps chosen on PET-MAD-S v1.6.0, corrected to them), in the DFT code (110 atoms): 134 s on 8 vCPUs (AMD EPYC).", "r²SCAN+rVV10 points that relax a cluster, with the search for lower states, in the DFT code, 2 runs (110 atoms): 425 to 728 s each on 16 vCPUs (AMD EPYC, Intel Xeon).", "PBEsol points that relax a cluster, with the search for lower states, in the DFT code (110 atoms): 1,539 s on 16 vCPUs (Intel Xeon 6975P-C).", "rev-vdW-DF2 points that relax a cluster, with the search for lower states, in the DFT code (110 atoms): 335 s on 16 vCPUs (AMD EPYC).", "HSE06+D3(BJ) single point of a cluster on its slab, with the search for lower states, in the DFT code (110 atoms): 4,644 s on 32 vCPUs (AMD EPYC).", "r²SCAN+rVV10 single points of a cluster lifted off its slab, with the search for lower states, in the DFT code (6 atoms): 136 s on 8 vCPUs (AMD EPYC 9755)."]}